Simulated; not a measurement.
{"formula": "SrGeV2O8", "space_group": "C2/c", "property": "elastic stiffness", "method": {"name": "r²SCAN, from the stresses under strains of about 1% with the atoms relaxed, at 0 K", "program": "dft", "known_error": "In our tests of r²SCAN on semiconductors and insulators without moments, the bulk modulus was typically 6% from the measured one (167 crystals), and the shear modulus 4%, mostly too high (57)."}, "notes": ["The constants are the independent ones, in Voigt's notation, with x along a and y in the plane of a and b.", "The first three moduli are a polycrystal's, as Hill's means of Reuss's and Voigt's bounds, and they give the sound speeds and the Debye temperature. The hydrostatic bulk modulus is a single crystal's, in the limit of zero pressure. The minimum conductivity is Cahill's estimate of what vibrations alone would carry in the same solid fully disordered, at high temperature, and isn't the crystal's.", "An elastically stable crystal can still have unstable vibrations.", "The remaining notes are on the crystal's structure and ground state.", "In our tests on thirteen oxides of pentavalent V, the gap in r²SCAN was from 13% narrower than the measured one to 30% wider, and more often wider."], "values": {"bulk_modulus_GPa": 72.5, "shear_modulus_GPa": 39.3, "young_modulus_GPa": 100.0, "poisson_ratio": 0.27, "elastically_stable": true, "elastic_constants_GPa": {"C11": 97.7, "C12": 57.2, "C13": 30.9, "C22": 199, "C23": 58.5, "C33": 120, "C44": 48.5, "C55": 26.4, "C66": 46.1, "C15": 14.6, "C25": 2.1, "C35": -2.5, "C46": 6.4}, "density_g_per_cm3": 3.93, "hydrostatic_bulk_modulus_GPa": 66.2, "bulk_modulus_bounds_GPa": [66.2, 78.9], "shear_modulus_bounds_GPa": [36.5, 42.2], "universal_anisotropy_index": 0.97, "bulk_over_shear_modulus": 1.84, "young_moduli_along_x_y_z_GPa": [71.4, 150, 98.6], "linear_compressibilities_along_x_y_z_per_TPa": [8.53, 0.97, 5.6], "longitudinal_sound_speed_km_per_s": 5.64, "transverse_sound_speed_km_per_s": 3.16, "mean_sound_speed_km_per_s": 3.52, "debye_temperature_K": 438, "minimum_lattice_thermal_conductivity_W_per_m_K": 1.2}, "structure": {"cell": {"a": 16.304, "b": 5.492, "c": 8.427, "beta": 119.12}, "sites": [["Sr", "4e", 0, 0.669, 0.25], ["Ge", "4c", 0.25, 0.25, 0], ["V", "8f", 0.1469, 0.2305, 0.2655], ["O", "8f", 0.0405, 0.28, 0.0954], ["O", "8f", 0.1444, 0.0536, 0.8613], ["O", "8f", 0.1686, 0.4755, 0.414], ["O", "8f", 0.2274, 0.225, 0.1954]], "relaxed_in": "r²SCAN", "starting_structure": "a guess, made by putting other elements into another crystal's structure, and relaxing or resizing it with learned potentials"}, "ground_state": {"method": "r²SCAN", "program": "dft", "energy_above_hull_meV_per_atom": 0, "magnetic_order": "none"}, "run_times": {"this_property": ["r²SCAN relaxation in a fixed cell for the elastic constants, 9 runs (24 atoms, 60 k-points): from 17 s (4 steps) to 29 s (6 steps) on 16 vCPUs (AMD EPYC), summing to 3.5 min."]}}